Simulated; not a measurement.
{"material": "R-3m As(0001) on R-3m CdCl₂(0001)", "family": "metals on semiconductors and insulators", "design": {"substrate": "CdCl2", "film": "As", "fit": 1}, "method": "One abrupt interface between two stoichiometric slabs in vacuum, at 0 K, with the film strained to the substrate. Indices are on the axes of each space group's standard setting. Each crystal was relaxed beforehand in r²SCAN+rVV10 in VASP. The learned potential PET-MAD ranked its faces and endings, and with D3 chose the arrangement, and but for magnetic metals and some other magnets set the film's thinning and inner displacements and each slab's far face, which DFT holds as they are. r²SCAN+rVV10 in our DFT code (PAW, 480 eV, dipole correction) relaxed up to 6 Å on each side of the interface, and the same atoms of each slab alone, for up to three pairs of endings. The values are those of the pair with the highest work of separation less the cost of its two cuts, which is the potential's less what the bare slabs gain in DFT. Band edges are those of the unstrained bulk crystals in HSE06, plus any spin–orbit shift from r²SCAN in VASP, lined up by the atoms' potentials in each slab's middle, and followed to the interface along any field there.", "check_against_measurements": {"summary": "The barriers were compared with published measurements on 249 pairs, whatever face was measured and with a pair's two barriers related by its measured gap, and were 0.45 eV off for electrons and 0.53 for holes (root mean square), with the largest misses on wide gaps. Their differences between two substrates under one metal beat predicting none, though for electrons only narrowly without the gaps of over 5 eV, but those between two metals on one substrate didn't: they were 0.44 eV off against 0.38, though 70% of those measured at 0.2 eV or more had the right sign. The works were compared with those of 62 pairs, mostly from liquid drops on ceramics or glass and then raised by 28% (the median by which the solid metals' calculated surface energies exceed their liquids' measured surface tensions), and were 0.76 J/m² too high on average, most of all on nitrides, SiC and diamond, and their differences were worse than predicting none (1.04 against 0.54 J/m²). The dipole is unchecked. Where two metals' barriers were calculated to differ by 0.65 eV or more, the measured difference was typically a third of that, so a ranking of metals is the calculation's, and may not hold in real contacts. The 25 electron barriers that were calculated at 0.6 eV or less, with 1.5 eV or more for holes, were 0.5 eV too low on average. About a fifth of the library was added after this comparison: most of its magnets, ordered alloys and semimetals, every crystal of over 24 atoms, and those with Pr, Nd or a noble gas. Eleven electron barriers with those metals, seven of them Cr's, were then 0.77 eV off, or 0.43 without Cr on BN, which was 2.2 eV too low. Three more were stopped unfinished.", "properties": {"electron barrier": {"bar": "missed, with an error in a change of substrate of 0.63 eV, against a bar of 0.40 and 1.31 for predicting no change", "least_change_taken_as_resolved": "0.65 eV"}, "hole barrier": {"bar": "missed, with an error in a change of substrate of 0.80 eV, against a bar of 0.40 and 1.71 for predicting no change", "least_change_taken_as_resolved": "0.8 eV"}}, "failed": {"a barrier's change between two metals on one substrate": "an error of 0.44 eV, against a bar of 0.40 and 0.38 for predicting no change", "work of separation": "an error in a change of 1.04 J/m², against a bar of 0.45 and 0.54 for predicting no change"}}, "known_limit": "Against measurements of liquid metals on crystals with a gap, this method's works of separation did worse than predicting no change. They are those of ideal, clean faces, and can be many times the measured ones, above all on diamond, SiC and nitrides. Our DFT code often warns that a k-mesh, which is shifted off Γ, lacks the crystal's symmetry. For 107 bulk crystals with that warning, the HSE06 gaps were within 0.1 eV of VASP's. Its effect on the slabs is untested.", "warnings": ["Nothing tests how far the two crystals would react in time, or whether this interface could be grown. Other faces, endings or oxygen contents can give very different values."], "caution": "Some of these results are doubtful; see the notes after them.", "substrate": {"formula": "CdCl2", "space_group": "R-3m", "lattice_lengths_A": [3.84, 3.84, 17.376], "face": "(0001)", "cells_in_the_ending": 1, "outer_planes_before_relaxing": "Cl, Cd at 1.4 Å, Cl at 2.9 Å", "on_the_relaxed_bare_face": "each element's outermost atom lies at a depth of 0.0 Å for Cl and 1.4 Å for Cd", "hse06_gap_eV": 4.86, "r2scan_rvv10_gap_without_spin_orbit_coupling_eV": 4.06, "spin_orbit_coupling_included": true, "bare_ionisation_energy_eV": 8.77, "bare_electron_affinity_eV": 3.91}, "film": {"formula": "As", "space_group": "R-3m", "lattice_lengths_A": [3.765, 3.765, 10.711], "face": "(0001)", "cells_in_the_ending": 1, "outer_planes_before_relaxing": "As, As at 1.3 Å", "note": "The lattice lengths are the unstrained crystal's, and the bare levels the strained film's.", "bare_work_function_eV": 4.6}, "fit": "1 cell of As(0001) on 1 of CdCl₂(0001), with [11-20] along [1-210], in 12.8 Å² and 20 atoms; the film is strained by +2.0% and +2.0% in the plane and −4.1% along its normal", "values": {"electron_barrier_eV": 0.67, "hole_barrier_eV": 4.19, "work_of_separation_J_per_m2": 0.25, "shortest_distance_across_A": 3.77, "interface_dipole_eV": 0.02}, "standard_errors": {}, "definitions": {"electron_barrier_eV": "The substrate's conduction edge less the Fermi level.", "hole_barrier_eV": "The Fermi level less the substrate's valence edge.", "work_of_separation_J_per_m2": "The energy to part the interface into two relaxed slabs, with the film still strained.", "shortest_distance_across_A": "The shortest distance between an atom of the substrate and one of the film.", "interface_dipole_eV": "How far joining raises the film's levels against the substrate's, from where a common vacuum level puts them."}, "search": ["the learned potential PET-MAD, with D3's dispersion, relaxed 32 placings, and has a work of separation of 0.30 J/m² for this one", "CdCl₂ ends, before relaxing and in one cell of its face, in Cl, Cd at 1.4 Å, Cl at 2.9 Å", "As ends, before relaxing and in one cell of its face, in As, As at 1.3 Å"], "other_endings": [], "bonding": "shortest distance across 3.77 Å (As–Cl, the film's atom first); contacts within 1.17 times their covalent radii and 0.7 Å of both atoms' shortest: none", "structure": {"cell_A": [[3.84, 0.0, 0.0], [-1.92, 3.326, 0.0], [0.0, 0.0, 50.4]], "symbols": "Cl Cd Cl Cl Cd Cl Cl Cd Cl Cl Cd Cl As As As As As As As As", "substrate_atoms": 12, "positions_from_the_learned_potential_A": [[1.92, 1.11, 7.68], [1.92, 3.32, 9.13], [-0.0, 2.22, 10.56], [1.92, 3.33, 13.52], [-0.0, 2.22, 14.96], [1.92, 1.11, 16.4], [-0.0, 2.22, 19.32], [1.92, 1.11, 20.75], [1.92, 3.33, 22.19], [1.88, 1.1, 25.14], [1.88, 3.32, 26.55], [-0.04, 2.21, 28.01], [-0.08, 2.19, 42.72], [1.84, 3.3, 41.45], [1.83, 1.08, 39.26], [-0.09, 2.19, 38.01], [1.83, 3.3, 35.83], [1.84, 1.08, 34.58], [-0.08, 2.2, 32.35], [1.84, 3.3, 31.09]], "relaxed_positions_A": [[1.92, 1.11, 7.68], [1.92, 3.32, 9.13], [-0.0, 2.22, 10.56], [1.92, 3.33, 13.52], [0.0, 2.22, 14.96], [1.92, 1.11, 16.4], [0.0, 2.22, 19.32], [1.92, 1.11, 20.75], [1.92, 3.33, 22.19], [1.88, 1.1, 25.13], [1.88, 3.32, 26.57], [-0.04, 2.21, 28.0], [-0.07, 2.19, 42.71], [1.85, 3.3, 41.45], [1.84, 1.08, 39.26], [-0.08, 2.19, 38.01], [1.84, 3.3, 35.83], [1.84, 1.08, 34.58], [-0.09, 2.2, 32.36], [1.83, 3.31, 31.09]], "largest_force_eV_per_A": 0.024}, "notes_on_the_results": {"warnings": ["As has few states at its Fermi level, which its faces, strain or doping can therefore move, and it's calculated without spin–orbit coupling."]}, "run_times": ["structure search with the learned potential PET-MAD and D3 (20 atoms): 66 s on 16 vCPUs (AMD EPYC).", "r²SCAN+rVV10 potentials and edges of a bulk crystal in our DFT code (3 atoms): 5 s on 16 vCPUs (AMD EPYC).", "HSE06 band edges of a bulk crystal in our DFT code (3 atoms): 5 s on 16 vCPUs (AMD EPYC).", "r²SCAN+rVV10 relaxation of a slab in our DFT code, 3 runs (8 to 20 atoms): 20 to 73 s each on 16 vCPUs (AMD EPYC, Intel Xeon).", "r²SCAN+rVV10 single point of a slab in our DFT code, 3 runs (8 to 20 atoms): 35 to 141 s each on 16 vCPUs (Intel Xeon)."]}